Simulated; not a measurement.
{"material": "F-43m ZnS(110) on Pnma LaRhO₃(100)", "family": "junctions of semiconductors and insulators", "design": {"substrate": "LaRhO3", "film": "ZnS", "fit": 1}, "method": "One abrupt interface between two stoichiometric slabs in vacuum, at 0 K, with the film strained to the substrate. Indices are on the axes of each space group's standard setting. Each crystal was relaxed beforehand in r²SCAN+rVV10 in VASP. The learned potential PET-MAD ranked its faces and endings, and with D3 chose the arrangement, and but for magnetic metals and some other magnets set the film's thinning and inner displacements and each slab's far face, which DFT holds as they are. r²SCAN+rVV10 in our DFT code (PAW, 480 eV, dipole correction) relaxed up to 6 Å on each side of the interface, and the same atoms of each slab alone, for up to three pairs of endings. The values are those of the pair with the highest work of separation less the cost of its two cuts, which is the potential's less what the bare slabs gain in DFT. Band edges are those of the unstrained bulk crystals in HSE06, plus any spin–orbit shift from r²SCAN in VASP, lined up by the atoms' potentials in each slab's middle, and followed to the interface along any field there.", "check_against_measurements": {"summary": "The valence offsets were compared with published measurements on 103 pairs, whatever face was measured, and the conduction offsets on 40, many of them derived from measured gaps. They were 0.91 and 0.93 eV off (root mean square). Half of the valence offsets were within 0.38 eV, but 19 missed by over 1 eV, and the worst by 3.9 eV. Sorted afterwards, those with a face that is said to be made neutral by a partly filled plane, or with a warning of a field, did no better than predicting no change, and those with a gap of over 6 eV were about 1.2 eV off. The work and the dipole are unchecked. About a fifth of the library was added after this comparison: most of its magnets, ordered alloys and semimetals, every crystal of over 24 atoms, and those with Pr, Nd or a noble gas.", "properties": {"valence offset": {"bar": "missed, with a mean error in a change of 0.92 eV, against a bar of 0.35 and 1.76 for predicting no change", "least_change_taken_as_resolved": "0.95 eV"}, "conduction offset": {"bar": "missed, with a mean error in a change of 0.70 eV, against a bar of 0.35 and 1.42 for predicting no change", "least_change_taken_as_resolved": "0.95 eV"}}}, "known_limit": "Our DFT code often warns that a k-mesh, which is shifted off Γ, lacks the crystal's symmetry. For 107 bulk crystals with that warning, the HSE06 gaps were within 0.1 eV of VASP's. Its effect on the slabs is untested.", "warnings": ["Nothing tests how far the two crystals would react in time, or whether this interface could be grown. Other faces, endings or oxygen contents can give very different values."], "caution": "Some of these results are doubtful; see the notes after them.", "substrate": {"formula": "LaRhO3", "space_group": "Pnma", "lattice_lengths_A": [5.721, 7.881, 5.514], "face": "(100)", "cells_in_the_ending": 1, "outer_planes_before_relaxing": "O₂, LaO at 0.9 Å, Rh₂O at 1.2 Å, La at 1.5 Å", "on_the_relaxed_bare_face": "each element's outermost atom lies at a depth of 0.0 Å for O, 0.6 Å for La and 1.0 Å for Rh", "hse06_gap_eV": 2.15, "r2scan_rvv10_gap_without_spin_orbit_coupling_eV": 0.87, "spin_orbit_coupling_included": true, "bare_ionisation_energy_eV": 5.56, "bare_electron_affinity_eV": 3.42}, "film": {"formula": "ZnS", "space_group": "F-43m", "lattice_lengths_A": [5.37, 5.37, 5.37], "face": "(110)", "cells_in_the_ending": 1, "outer_planes_before_relaxing": "ZnS, ZnS at 1.9 Å", "on_the_relaxed_bare_face": "each element's outermost atom lies at a depth of 0.0 Å for S and 0.5 Å for Zn", "note": "The lattice lengths are the unstrained crystal's, and the bare levels the strained film's.", "hse06_gap_eV": 3.4, "r2scan_rvv10_gap_without_spin_orbit_coupling_eV": 2.7, "spin_orbit_coupling_included": true, "bare_ionisation_energy_eV": 6.76, "bare_electron_affinity_eV": 3.35}, "fit": "2 cells of ZnS(110) on 1 of LaRhO₃(100), with [001] along [001], in 43.5 Å² and 120 atoms; the film is strained by +3.8% and +2.7% in the plane and −2.0% along its normal", "values": {"valence_offset_eV": -0.83, "conduction_offset_eV": 0.43, "work_of_separation_J_per_m2": 1.66, "shortest_distance_across_A": 2.05, "interface_dipole_eV": 0.36, "alignment": "straddling (type I), with the lower conduction edge in LaRhO₃ and the higher valence edge in LaRhO₃"}, "standard_errors": {}, "definitions": {"valence_offset_eV": "The film's valence edge less the substrate's.", "conduction_offset_eV": "The film's conduction edge less the substrate's.", "work_of_separation_J_per_m2": "The energy to part the interface into two relaxed slabs, with the film still strained.", "shortest_distance_across_A": "The shortest distance between an atom of the substrate and one of the film.", "interface_dipole_eV": "How far joining raises the film's levels against the substrate's, from where a common vacuum level puts them."}, "search": ["the learned potential PET-MAD, with D3's dispersion, relaxed 32 placings of 2 pairs of endings, and has a work of separation of 1.67 J/m² for this one", "LaRhO₃ ends, before relaxing and in one cell of its face, in O₂, LaO at 0.9 Å, Rh₂O at 1.2 Å, La at 1.5 Å", "ZnS ends, before relaxing and in one cell of its face, in ZnS, ZnS at 1.9 Å"], "other_endings": ["in the same DFT with LaRhO₃ ending in O, O at 0.6 Å, LaO at 1.5 Å, Rh₂O at 1.8 Å (the cut goes through a plane of O₂, and leaves it partly filled, with O), which ranks 0.41 J/m² behind: valence offset +0.08 eV, conduction offset +1.34 eV, dipole +0.60 eV and work of separation 1.37 J/m², with a bare ionisation energy of 6.24 eV for LaRhO₃ and Zn–O nearest across (its joined cell's furthest atom, of O, moved 0.92 Å; less sure, for a rearranged bare slab)"], "bonding": "shortest distance across 2.05 Å (Zn–O, the film's atom first); contacts within 1.17 times their covalent radii and 0.7 Å of both atoms' shortest: Zn–O 6.9 per nm² at 2.05–2.09 Å, S–Rh 4.6 per nm² at 2.41 Å", "structure": {"cell_A": [[5.514, 0.0, 0.0], [0.0, 7.881, 0.0], [0.0, 0.0, 53.76]], "symbols": "O O La O Rh Rh O La O O O O La O Rh Rh O La O O O O La O Rh Rh O La O O O O La O Rh Rh O La O O O O La O Rh Rh O La O O O O La O Rh Rh O La O O O O La O Rh Rh O La O O O O La O Rh Rh O La O O Zn S Zn S Zn S Zn S Zn S Zn S Zn S Zn S Zn S Zn S Zn S Zn S Zn S Zn S Zn S Zn S Zn S Zn S Zn S Zn S", "substrate_atoms": 80, "positions_from_the_learned_potential_A": [[4.57, 3.78, 6.89], [4.58, 0.15, 6.89], [5.46, 5.91, 7.53], [2.37, 1.97, 7.71], [2.92, 0.08, 7.94], [2.91, 3.85, 7.94], [3.23, 5.91, 7.99], [5.48, 1.97, 8.05], [1.1, 4.31, 8.98], [1.1, 7.5, 8.98], [3.77, 3.63, 9.72], [3.77, 0.32, 9.71], [2.62, 5.91, 10.37], [0.52, 1.97, 10.46], [0.0, 0.0, 10.69], [0.0, 3.94, 10.69], [4.97, 5.91, 10.84], [2.8, 1.97, 11.11], [1.66, 4.32, 11.88], [1.66, 7.5, 11.88], [4.44, 3.55, 12.44], [4.44, 0.39, 12.44], [0.08, 5.91, 13.24], [2.22, 1.97, 13.46], [2.76, 0.0, 13.59], [2.76, 3.94, 13.59], [3.29, 5.91, 13.72], [5.43, 1.97, 13.93], [1.08, 4.33, 14.73], [1.08, 7.49, 14.73], [3.83, 3.55, 15.3], [3.83, 0.39, 15.3], [2.67, 5.91, 16.1], [0.54, 1.97, 16.32], [0.0, 0.0, 16.45], [0.0, 3.94, 16.45], [4.98, 5.91, 16.58], [2.84, 1.97, 16.79], [1.68, 4.33, 17.59], [1.68, 7.49, 17.59], [4.44, 3.55, 18.16], [4.44, 0.39, 18.16], [0.08, 5.91, 18.96], [2.22, 1.97, 19.18], [2.76, 0.0, 19.31], [2.76, 3.94, 19.31], [3.29, 5.91, 19.44], [5.43, 1.97, 19.66], [1.08, 4.33, 20.45], [1.08, 7.49, 20.45], [3.83, 3.55, 21.02], [3.83, 0.39, 21.02], [2.67, 5.91, 21.82], [0.54, 1.97, 22.04], [0.0, 0.0, 22.17], [0.0, 3.94, 22.17], [4.98, 5.91, 22.3], [2.84, 1.97, 22.52], [1.68, 4.33, 23.31], [1.68, 7.49, 23.31], [4.43, 3.52, 23.88], [4.43, 0.41, 23.88], [0.05, 5.91, 24.71], [2.16, 1.97, 24.88], [2.73, 0.04, 25.02], [2.73, 3.9, 25.02], [3.24, 5.91, 25.04], [5.36, 1.97, 25.44], [1.01, 4.19, 26.06], [1.02, 7.63, 26.06], [3.76, 3.47, 26.79], [3.76, 0.47, 26.79], [2.74, 5.91, 27.43], [0.52, 1.97, 28.22], [0.03, 7.82, 27.86], [0.03, 4.0, 27.86], [5.08, 5.91, 27.41], [2.86, 1.96, 28.37], [1.7, 4.37, 28.91], [1.7, 7.46, 28.91], [2.81, 3.95, 46.34], [1.8, 5.92, 46.87], [0.43, 1.98, 45.0], [4.62, 3.95, 44.93], [3.19, 3.94, 43.05], [1.85, 1.97, 43.08], [0.44, 5.9, 41.21], [4.62, 3.93, 41.21], [3.2, 3.93, 39.35], [1.87, 5.9, 39.35], [0.44, 1.96, 37.49], [4.62, 3.93, 37.49], [3.2, 3.93, 35.63], [1.87, 1.96, 35.63], [0.45, 1.97, 33.77], [4.62, 3.92, 33.75], [3.15, 3.97, 31.92], [1.9, 1.97, 31.86], [0.19, 1.97, 30.31], [4.6, 3.99, 30.09], [2.81, 0.01, 46.34], [1.8, 1.98, 46.87], [0.43, 5.92, 45.0], [4.62, 0.01, 44.93], [3.19, 0.0, 43.05], [1.85, 5.91, 43.08], [0.44, 1.96, 41.21], [4.62, 7.88, 41.21], [3.2, 7.88, 39.35], [1.87, 1.96, 39.35], [0.44, 5.9, 37.49], [4.62, 7.88, 37.49], [3.2, 7.88, 35.63], [1.87, 5.9, 35.63], [0.38, 5.91, 33.82], [4.62, 0.02, 33.75], [3.15, 7.85, 31.92], [1.89, 5.91, 32.05], [0.92, 5.91, 30.0], [4.6, 7.84, 30.1]], "relaxed_positions_A": [[4.57, 3.78, 6.89], [4.58, 0.15, 6.89], [5.46, 5.91, 7.53], [2.37, 1.97, 7.71], [2.92, 0.08, 7.94], [2.91, 3.85, 7.94], [3.23, 5.91, 7.99], [5.48, 1.97, 8.05], [1.1, 4.31, 8.98], [1.1, 7.5, 8.98], [3.77, 3.63, 9.72], [3.77, 0.32, 9.71], [2.62, 5.91, 10.37], [0.52, 1.97, 10.46], [0.0, 0.0, 10.69], [0.0, 3.94, 10.69], [4.97, 5.91, 10.84], [2.8, 1.97, 11.11], [1.66, 4.32, 11.88], [1.66, 7.5, 11.88], [4.44, 3.55, 12.44], [4.44, 0.39, 12.44], [0.08, 5.91, 13.24], [2.22, 1.97, 13.46], [2.76, 0.0, 13.59], [2.76, 3.94, 13.59], [3.29, 5.91, 13.72], [5.43, 1.97, 13.93], [1.08, 4.33, 14.73], [1.08, 7.49, 14.73], [3.83, 3.55, 15.3], [3.83, 0.39, 15.3], [2.67, 5.91, 16.1], [0.54, 1.97, 16.32], [0.0, 0.0, 16.45], [0.0, 3.94, 16.45], [4.98, 5.91, 16.58], [2.84, 1.97, 16.79], [1.68, 4.33, 17.59], [1.68, 7.49, 17.59], [4.44, 3.55, 18.16], [4.44, 0.39, 18.16], [0.08, 5.91, 18.96], [2.22, 1.97, 19.18], [2.76, 0.0, 19.31], [2.76, 3.94, 19.31], [3.29, 5.91, 19.44], [5.43, 1.97, 19.66], [1.08, 4.33, 20.45], [1.08, 7.49, 20.45], [3.83, 3.55, 21.02], [3.83, 0.39, 21.02], [2.67, 5.91, 21.82], [0.54, 1.97, 22.04], [0.0, 0.0, 22.17], [0.0, 3.94, 22.17], [4.98, 5.91, 22.3], [2.84, 1.97, 22.52], [1.68, 4.33, 23.31], [1.68, 7.49, 23.31], [4.43, 3.53, 23.88], [4.43, 0.41, 23.88], [0.06, 5.91, 24.71], [2.18, 1.97, 24.89], [2.74, 0.04, 25.02], [2.74, 3.9, 25.02], [3.23, 5.91, 25.07], [5.38, 1.97, 25.42], [1.03, 4.18, 26.08], [1.03, 7.64, 26.08], [3.78, 3.48, 26.78], [3.78, 0.46, 26.78], [2.76, 5.91, 27.45], [0.49, 1.97, 28.21], [0.03, 7.81, 27.86], [0.03, 4.01, 27.86], [5.11, 5.91, 27.4], [2.85, 1.97, 28.33], [1.7, 4.37, 28.91], [1.7, 7.46, 28.91], [2.78, 3.96, 46.32], [1.77, 5.93, 46.85], [0.41, 1.98, 44.98], [4.59, 3.95, 44.91], [3.16, 3.95, 43.03], [1.82, 1.98, 43.06], [0.41, 5.91, 41.19], [4.59, 3.94, 41.19], [3.17, 3.94, 39.33], [1.84, 5.91, 39.33], [0.41, 1.97, 37.47], [4.59, 3.94, 37.47], [3.17, 3.94, 35.6], [1.84, 1.97, 35.6], [0.42, 1.97, 33.74], [4.59, 3.92, 33.73], [3.12, 3.97, 31.88], [1.87, 1.97, 31.85], [0.19, 1.97, 30.28], [4.61, 4.0, 30.09], [2.78, 0.02, 46.32], [1.77, 1.98, 46.85], [0.41, 5.92, 44.98], [4.59, 0.01, 44.91], [3.16, 0.01, 43.03], [1.82, 5.92, 43.06], [0.41, 1.97, 41.19], [4.59, 7.88, 41.19], [3.17, 7.88, 39.33], [1.84, 1.97, 39.33], [0.41, 5.91, 37.47], [4.59, 7.88, 37.47], [3.17, 7.88, 35.6], [1.84, 5.91, 35.6], [0.34, 5.91, 33.79], [4.59, 0.02, 33.73], [3.12, 7.85, 31.88], [1.88, 5.91, 32.05], [0.89, 5.91, 29.99], [4.61, 7.82, 30.09]], "largest_force_eV_per_A": 0.049}, "notes_on_the_results": {"warnings": ["Alone, the slab of LaRhO₃ has states deep in its gap, as a face that isn't fully reconstructed does. Its bare levels, the dipole and the work may therefore be far from a real surface's, and so may the line-up where the crystals hardly bond."]}, "run_times": ["structure search with the learned potential PET-MAD and D3 (120 atoms): 344 s on 16 vCPUs (Intel Xeon).", "r²SCAN+rVV10 potentials and edges of a bulk crystal in our DFT code, 2 runs (2 to 20 atoms): 4 to 6 s each on 16 vCPUs (AMD EPYC).", "HSE06 band edges of a bulk crystal in our DFT code (20 atoms): 7 s on 60 vCPUs (AMD EPYC).", "HSE06 band edges of a bulk crystal in our DFT code (2 atoms): 9 s on 16 vCPUs (Intel Xeon).", "r²SCAN+rVV10 relaxation of a slab in our DFT code, 5 runs (40 to 120 atoms): 32 to 542 s each on 16 vCPUs (Intel Xeon).", "r²SCAN+rVV10 single point of a slab in our DFT code, 5 runs (40 to 120 atoms): 25 to 336 s each on 16 vCPUs (Intel Xeon)."]}